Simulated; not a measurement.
{"formula": "Sm3BiO3", "space_group": "C2/m", "property": "effective masses", "method": {"name": "r²SCAN without spin–orbit coupling or phonons, as the bare bands' conductivity masses, averaged over each edge's carriers at 300 K", "program": "Our DFT code and BoltzTraP2 26.3.1", "known_error": "We have no test with 4f electrons in the core, and in our tests against HSE06 with spin–orbit coupling, r²SCAN's mean masses were 8% off for the electrons of 12 semiconductors and 13% off for the holes of nine, which were mostly too light."}, "notes": ["A carrier's mass is the harmonic mean over directions.", "The distance to the next band is the least at one k-point, among the states within 0.1 eV of the edge.", "Spin–orbit coupling on its heavy atoms can change the masses markedly.", "Real 4f levels, which are left out, can lie within the gap, and then take the place of a band edge.", "Coordinates of k are in the reciprocal axes of the conventional cell.", "The remaining notes are on the crystal's structure and ground state.", "Sm is calculated as trivalent, with its 4f electrons held in the core, so their moment and levels are left out. Its PAW file is pslibrary's, regenerated with an added f projector that was set by agreement with VASP.", "Sm's empty 4f level may really lie below the conduction band, and narrow the gap.", "With spin–orbit coupling a gap in r²SCAN is usually too narrow, so it needn't be nearer the real one than the gap without.", "The ground state's values with spin–orbit coupling are our DFT code's without it, plus the changes that VASP finds in r²SCAN, since our DFT code can't add it with our PAW files that hold 4f electrons in the core."], "caution": "The crystal's structure or ground state is in some doubt; see the notes after the results.", "values": {"electron_mass_mₑ": 1.6, "electron_masses_by_direction_mₑ": {"along b": 1.2, "at 19° from the normal to the ab plane": 1.2, "at 19° from a": 4.2}, "electron_density_of_states_mass_mₑ": 3.0, "effective_density_of_conduction_states_at_300_K_per_cm3": 1.3e+20, "conduction_bottom_at": "near k = (1, 0.3, 0)", "distance_to_the_next_conduction_band_eV": 0.21, "hole_mass_mₑ": 0.29, "hole_masses_by_direction_mₑ": {"along b": 0.1, "at 17° from the normal to the bc plane": 2.9, "at 17° from c": 5.4}, "hole_density_of_states_mass_mₑ": 1.3, "effective_density_of_valence_states_at_300_K_per_cm3": 3.9e+19, "valence_top_at": "zone-boundary point k = (0, 0, 0.5)", "distance_to_the_next_valence_band_eV": 0.05}, "structure": {"cell": {"a": 13.465, "b": 4.004, "c": 12.017, "beta": 118.73}, "sites": [["Sm", "4i", 0.1211, 0, 0.4402], ["Sm", "4i", 0.1294, 0, 0.9017], ["Sm", "4i", 0.3475, 0, 0.7953], ["Bi", "4i", 0.3791, 0, 0.3193], ["O", "4i", 0.0632, 0, 0.1978], ["O", "4i", 0.3106, 0, 0.5907], ["O", "4i", 0.3394, 0, 0.9882]], "relaxed_in": "r²SCAN", "starting_structure": "a guess, made by putting other elements into another crystal's structure, and relaxing or resizing it with learned potentials"}, "ground_state": {"method": "r²SCAN", "program": "our DFT code", "energy_above_hull_meV_per_atom": 18, "magnetic_order_without_4f_moments": "none"}, "notes_on_the_results": {"notes": ["The remaining notes are on the crystal's structure and ground state.", "The ground state's band edges weren't searched for again with spin–orbit coupling, so its gap with that may be too wide.", "At its size, the gap in r²SCAN is typically 20 to 40% too narrow, by our tests, and can be under half the real one."]}, "run_times": {"this_property": ["Our DFT code, r²SCAN single point with band energies, 6 runs (14 atoms, 108 k-points): from 7 s (bands at 55 k-points) to 11 s (bands at 320 k-points) on 16 vCPUs (AMD EPYC), summing to 54 s.", "Our DFT code, r²SCAN single point with band energies (14 atoms, 108 k-points, bands at 2 k-points): 10 s on 4 vCPUs (AMD EPYC).", "BoltzTraP2, band interpolation and Boltzmann transport (14 atoms, 5 bands, 720 irreducible k-points): 34 s on 4 vCPUs (AMD EPYC).", "Together these used 17 vCPU-minutes."]}}